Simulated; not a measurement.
{"material": "P-3m1 TiTe₂(0001) on I4/mcm Ba₃SiO₅(112)", "family": "metals on semiconductors and insulators", "design": {"substrate": "Ba3SiO5", "film": "TiTe2", "fit": 1}, "method": "One abrupt interface between two stoichiometric slabs in vacuum, at 0 K, with the film strained to the substrate. Indices are on the axes of each space group's standard setting. Each crystal was relaxed beforehand in r²SCAN+rVV10 in VASP. The learned potential PET-MAD ranked its faces and endings, and with D3 chose the arrangement, and but for magnetic metals and some other magnets set the film's thinning and inner displacements and each slab's far face, which DFT holds as they are. r²SCAN+rVV10 in our DFT code (PAW, 480 eV, dipole correction) relaxed up to 6 Å on each side of the interface, and the same atoms of each slab alone, for up to three pairs of endings. The values are those of the pair with the highest work of separation less the cost of its two cuts, which is the potential's less what the bare slabs gain in DFT. Band edges are those of the unstrained bulk crystals in HSE06, plus any spin–orbit shift from r²SCAN in VASP, lined up by the atoms' potentials in each slab's middle, and followed to the interface along any field there.", "check_against_measurements": {"summary": "The barriers were compared with published measurements on 249 pairs, whatever face was measured and with a pair's two barriers related by its measured gap, and were 0.45 eV off for electrons and 0.53 for holes (root mean square), with the largest misses on wide gaps. Their differences between two substrates under one metal beat predicting none, though for electrons only narrowly without the gaps of over 5 eV, but those between two metals on one substrate didn't: they were 0.44 eV off against 0.38, though 70% of those measured at 0.2 eV or more had the right sign. The works were compared with those of 62 pairs, mostly from liquid drops on ceramics or glass and then raised by 28% (the median by which the solid metals' calculated surface energies exceed their liquids' measured surface tensions), and were 0.76 J/m² too high on average, most of all on nitrides, SiC and diamond, and their differences were worse than predicting none (1.04 against 0.54 J/m²). The dipole is unchecked. Where two metals' barriers were calculated to differ by 0.65 eV or more, the measured difference was typically a third of that, so a ranking of metals is the calculation's, and may not hold in real contacts. The 25 electron barriers that were calculated at 0.6 eV or less, with 1.5 eV or more for holes, were 0.5 eV too low on average. About a fifth of the library was added after this comparison: most of its magnets, ordered alloys and semimetals, every crystal of over 24 atoms, and those with Pr, Nd or a noble gas. Eleven electron barriers with those metals, seven of them Cr's, were then 0.77 eV off, or 0.43 without Cr on BN, which was 2.2 eV too low. Three more were stopped unfinished.", "properties": {"electron barrier": {"bar": "missed, with an error in a change of substrate of 0.63 eV, against a bar of 0.40 and 1.31 for predicting no change", "least_change_taken_as_resolved": "0.65 eV"}, "hole barrier": {"bar": "missed, with an error in a change of substrate of 0.80 eV, against a bar of 0.40 and 1.71 for predicting no change", "least_change_taken_as_resolved": "0.8 eV"}}, "failed": {"a barrier's change between two metals on one substrate": "an error of 0.44 eV, against a bar of 0.40 and 0.38 for predicting no change", "work of separation": "an error in a change of 1.04 J/m², against a bar of 0.45 and 0.54 for predicting no change"}}, "known_limit": "Against measurements of liquid metals on crystals with a gap, this method's works of separation did worse than predicting no change. They are those of ideal, clean faces, and can be many times the measured ones, above all on diamond, SiC and nitrides. Our DFT code often warns that a k-mesh, which is shifted off Γ, lacks the crystal's symmetry. For 107 bulk crystals with that warning, the HSE06 gaps were within 0.1 eV of VASP's. Its effect on the slabs is untested.", "warnings": ["Nothing tests how far the two crystals would react in time, or whether this interface could be grown. Other faces, endings or oxygen contents can give very different values."], "caution": "Some of these results are doubtful; see the notes after them.", "substrate": {"formula": "Ba3SiO5", "space_group": "I4/mcm", "lattice_lengths_A": [7.252, 7.252, 11.241], "face": "(112)", "cells_in_the_ending": 1, "outer_planes_before_relaxing": "Ba₂O, BaO₂ at 1.3 Å, O at 1.6 Å, Si₂O₂ at 1.9 Å (the cut goes through a plane of Ba₄O₂, and leaves it partly filled, with Ba₂O)", "on_the_relaxed_bare_face": "each element's outermost atom lies at a depth of 0.0 Å for Ba, 0.2 Å for O and 1.7 Å for Si", "hse06_gap_eV": 4.94, "r2scan_rvv10_gap_without_spin_orbit_coupling_eV": 3.93, "spin_orbit_coupling_included": true, "bare_ionisation_energy_eV": 3.23, "bare_electron_affinity_eV": -1.71}, "film": {"formula": "TiTe2", "space_group": "P-3m1", "lattice_lengths_A": [3.782, 3.782, 6.66], "face": "(0001)", "cells_in_the_ending": 1, "outer_planes_before_relaxing": "Te, Ti at 1.7 Å", "on_the_relaxed_bare_face": "each element's outermost atom lies at a depth of 0.0 Å for Te and 1.7 Å for Ti", "note": "The lattice lengths are the unstrained crystal's, and the bare levels the strained film's.", "bare_work_function_eV": 5.11}, "fit": "12 cells of TiTe₂(0001) on 2 of Ba₃SiO₅(112), with [11-20] along [11-1], in 156.1 Å² and 252 atoms; the film is strained by +4.4% and +0.6% in the plane and −2.9% along its normal", "values": {"electron_barrier_eV": 4.4, "hole_barrier_eV": 0.54, "work_of_separation_J_per_m2": 0.38, "shortest_distance_across_A": 3.37, "interface_dipole_eV": 2.43}, "standard_errors": {"electron_barrier_eV": 0.2, "hole_barrier_eV": 0.2, "interface_dipole_eV": 0.2}, "definitions": {"electron_barrier_eV": "The substrate's conduction edge less the Fermi level.", "hole_barrier_eV": "The Fermi level less the substrate's valence edge.", "work_of_separation_J_per_m2": "The energy to part the interface into two relaxed slabs, with the film still strained.", "shortest_distance_across_A": "The shortest distance between an atom of the substrate and one of the film.", "interface_dipole_eV": "How far joining raises the film's levels against the substrate's, from where a common vacuum level puts them.", "standard_errors": "Rough allowances for tied endings, a field in a slab, charge in r²SCAN's bands or a semimetal's gap on the k-mesh. They aren't statistical, and leave out the method's own error."}, "search": ["the learned potential PET-MAD, with D3's dispersion, relaxed 32 placings, and has a work of separation of 0.53 J/m² for this one", "Ba₃SiO₅ ends, before relaxing and in one cell of its face, in Ba₂O, BaO₂ at 1.3 Å, O at 1.6 Å, Si₂O₂ at 1.9 Å (the cut goes through a plane of Ba₄O₂, and leaves it partly filled, with Ba₂O)", "TiTe₂ ends, before relaxing and in one cell of its face, in Te, Ti at 1.7 Å"], "other_endings": [], "bonding": "shortest distance across 3.37 Å (Te–O, the film's atom first); contacts within 1.17 times their covalent radii and 0.7 Å of both atoms' shortest: Te–Ba 6.4 per nm² at 3.47–4.07 Å", "structure": {"cell_A": [[7.608, 0.0, 0.0], [0.0, 20.511, 0.0], [0.0, 0.0, 44.8]], "symbols": "Ba Ba O O O Ba O Si Si O O O Ba O O O Ba Ba Ba Ba O O O Ba O Si Si O O O Ba O O O Ba Ba Ba Ba O O O Ba O Si Si O O O Ba O O O Ba Ba Ba Ba O O O Ba O Si Si O O O Ba O O O Ba Ba Ba Ba O O O Ba O Si Si O O O Ba O O O Ba Ba Ba Ba O O O Ba O Si Si O O O Ba O O O Ba Ba Ba Ba O O O Ba O Si Si O O O Ba O O O Ba Ba Ba Ba O O O Ba O Si Si O O O Ba O O O Ba Ba Ba Ba O O O Ba O Si Si O O O Ba O O O Ba Ba Ba Ba O O O Ba O Si Si O O O Ba O O O Ba Ba Te Ti Te Te Ti Te Te Ti Te Te Ti Te Te Ti Te Te Ti Te Te Ti Te Te Ti Te Te Ti Te Te Ti Te Te Ti Te Te Ti Te Te Ti Te Te Ti Te Te Ti Te Te Ti Te Te Ti Te Te Ti Te Te Ti Te Te Ti Te Te Ti Te Te Ti Te Te Ti Te Te Ti Te", "substrate_atoms": 180, "positions_from_the_learned_potential_A": [[4.02, 5.11, 6.97], [6.89, 0.66, 6.81], [4.86, 2.61, 7.01], [6.08, 6.34, 8.07], [6.07, 8.96, 7.92], [0.96, 7.55, 7.95], [3.69, 7.57, 8.09], [5.27, 7.68, 8.52], [5.23, 2.58, 8.59], [1.15, 0.05, 8.27], [1.86, 5.06, 8.23], [6.86, 2.46, 8.77], [1.88, 2.54, 8.86], [4.63, 3.93, 9.32], [4.53, 1.31, 9.35], [5.25, 7.79, 10.16], [6.91, 20.51, 10.43], [6.91, 5.06, 10.36], [3.13, 9.6, 10.21], [3.14, 5.84, 10.43], [0.89, 7.67, 10.6], [1.75, 1.25, 11.55], [1.76, 3.87, 11.55], [4.35, 2.55, 11.78], [7.04, 2.58, 11.96], [1.04, 2.56, 12.24], [1.04, 7.69, 12.24], [4.85, 5.13, 12.24], [4.85, -0.0, 12.24], [2.66, 7.69, 12.55], [5.32, 7.69, 12.76], [0.32, 9.01, 12.91], [0.32, 6.38, 12.91], [1.2, 2.56, 13.88], [2.77, 5.13, 14.14], [2.77, -0.0, 14.14], [6.58, 4.43, 14.14], [6.58, 0.7, 14.14], [4.34, 2.56, 14.4], [5.23, 6.38, 15.37], [5.23, 9.01, 15.37], [0.22, 7.69, 15.52], [2.89, 7.69, 15.72], [4.5, 7.69, 16.03], [4.5, 2.56, 16.03], [0.7, -0.0, 16.03], [0.7, 5.13, 16.03], [6.11, 2.56, 16.34], [1.17, 2.56, 16.55], [3.77, 3.88, 16.7], [3.77, 1.25, 16.7], [4.66, 7.69, 17.67], [6.23, -0.0, 17.93], [6.23, 5.13, 17.93], [2.42, 9.56, 17.93], [2.42, 5.83, 17.93], [0.19, 7.69, 18.19], [1.07, 1.25, 19.16], [1.07, 3.88, 19.16], [3.68, 2.56, 19.3], [6.34, 2.56, 19.51], [0.34, 2.56, 19.84], [0.38, 7.7, 19.84], [4.19, 5.12, 19.69], [4.23, 0.01, 19.69], [2.0, 7.69, 20.07], [4.68, 7.7, 20.27], [7.28, 9.01, 20.51], [7.27, 6.39, 20.51], [0.5, 2.59, 21.48], [2.01, 5.18, 21.81], [2.06, 0.03, 21.67], [5.86, 4.41, 21.64], [5.89, 0.66, 21.9], [3.73, 2.48, 21.87], [4.35, 6.31, 22.67], [4.42, 8.94, 22.61], [7.11, 7.74, 23.33], [2.14, 7.76, 23.29], [3.77, 7.66, 23.4], [3.71, 2.56, 23.52], [0.21, 20.45, 23.69], [7.21, 5.15, 23.74], [5.3, 2.69, 23.92], [0.42, 2.71, 24.3], [2.89, 3.89, 24.0], [2.91, 1.26, 24.08], [4.24, 7.67, 24.95], [4.96, 5.15, 25.1], [2.23, 9.57, 25.3], [4.02, 15.37, 6.97], [6.89, 10.91, 6.81], [4.86, 12.87, 7.01], [6.08, 16.6, 8.07], [6.07, 19.21, 7.92], [0.96, 17.81, 7.95], [3.69, 17.83, 8.09], [5.27, 17.94, 8.52], [5.23, 12.84, 8.59], [1.15, 10.31, 8.27], [1.86, 15.31, 8.23], [6.86, 12.72, 8.77], [1.88, 12.8, 8.86], [4.63, 14.18, 9.32], [4.53, 11.57, 9.35], [5.25, 18.05, 10.16], [6.91, 10.25, 10.43], [6.91, 15.31, 10.36], [3.13, 19.86, 10.21], [3.14, 16.09, 10.43], [0.89, 17.93, 10.6], [1.75, 11.51, 11.55], [1.76, 14.12, 11.55], [4.35, 12.81, 11.78], [7.04, 12.83, 11.96], [1.04, 12.82, 12.24], [1.04, 17.95, 12.24], [4.85, 15.38, 12.24], [4.85, 10.26, 12.24], [2.66, 17.95, 12.55], [5.32, 17.95, 12.76], [0.32, 19.26, 12.91], [0.32, 16.63, 12.91], [1.2, 12.82, 13.88], [2.77, 15.38, 14.14], [2.77, 10.26, 14.14], [6.58, 14.68, 14.14], [6.58, 10.96, 14.14], [4.34, 12.82, 14.4], [5.23, 16.63, 15.37], [5.23, 19.26, 15.37], [0.22, 17.95, 15.52], [2.89, 17.95, 15.72], [4.5, 17.95, 16.03], [4.5, 12.82, 16.03], [0.7, 10.26, 16.03], [0.7, 15.38, 16.03], [6.11, 12.82, 16.34], [1.17, 12.82, 16.55], [3.77, 14.13, 16.7], [3.77, 11.51, 16.7], [4.66, 17.95, 17.67], [6.23, 10.26, 17.93], [6.23, 15.38, 17.93], [2.42, 19.81, 17.93], [2.42, 16.08, 17.93], [0.19, 17.95, 18.19], [1.07, 11.51, 19.16], [1.07, 14.13, 19.16], [3.68, 12.82, 19.3], [6.34, 12.82, 19.51], [0.34, 12.82, 19.84], [0.38, 17.96, 19.83], [4.19, 15.38, 19.69], [4.23, 10.27, 19.69], [2.0, 17.95, 20.06], [4.68, 17.95, 20.27], [7.28, 19.27, 20.5], [7.28, 16.65, 20.52], [0.5, 12.84, 21.48], [2.02, 15.42, 21.79], [2.06, 10.29, 21.69], [5.86, 14.66, 21.65], [5.9, 10.92, 21.9], [3.73, 12.77, 21.86], [4.34, 16.57, 22.67], [4.41, 19.18, 22.61], [7.09, 17.95, 23.24], [2.11, 18.0, 23.22], [3.74, 17.91, 23.39], [3.71, 12.83, 23.51], [0.23, 10.21, 23.71], [7.18, 15.41, 23.75], [5.3, 12.96, 23.92], [0.41, 12.96, 24.32], [2.88, 14.15, 24.0], [2.93, 11.53, 24.05], [4.15, 17.92, 24.95], [4.91, 15.4, 25.12], [2.09, 19.78, 25.26], [4.49, 15.21, 37.99], [6.39, 16.38, 36.32], [6.4, 14.1, 34.66], [4.5, 15.27, 31.53], [6.4, 16.45, 29.89], [6.43, 14.18, 28.21], [6.4, 11.79, 37.99], [0.69, 12.96, 36.32], [0.69, 10.68, 34.66], [6.39, 11.87, 31.5], [0.72, 13.05, 29.89], [0.64, 10.79, 28.22], [0.69, 15.21, 37.99], [2.59, 16.38, 36.32], [2.59, 14.1, 34.66], [0.7, 15.3, 31.54], [2.63, 16.44, 29.88], [2.59, 14.2, 28.17], [2.59, 11.79, 37.99], [4.49, 12.96, 36.32], [4.49, 10.68, 34.66], [2.59, 11.86, 31.53], [4.47, 13.0, 29.84], [4.47, 10.76, 28.17], [4.49, 8.37, 37.99], [6.39, 9.54, 36.32], [6.4, 7.27, 34.66], [4.47, 8.48, 31.55], [6.35, 9.57, 29.85], [6.37, 7.32, 28.17], [6.4, 4.96, 37.99], [0.69, 6.12, 36.32], [0.69, 3.85, 34.66], [6.38, 5.06, 31.6], [0.64, 6.18, 29.9], [0.68, 3.9, 28.27], [0.69, 8.37, 37.99], [2.59, 9.54, 36.32], [2.59, 7.27, 34.66], [0.66, 8.48, 31.52], [2.58, 9.58, 29.84], [2.58, 7.29, 28.23], [2.59, 4.96, 37.99], [4.49, 6.12, 36.32], [4.49, 3.85, 34.66], [2.57, 5.1, 31.61], [4.49, 6.19, 29.92], [4.47, 3.87, 28.36], [4.49, 1.54, 37.99], [6.39, 2.71, 36.32], [6.4, 0.43, 34.66], [4.5, 1.61, 31.64], [6.42, 2.73, 30.0], [6.41, 0.52, 28.29], [6.4, 18.63, 37.99], [0.69, 19.8, 36.32], [0.69, 17.52, 34.66], [6.41, 18.67, 31.63], [0.68, 19.84, 29.97], [0.69, 17.64, 28.23], [0.69, 1.54, 37.99], [2.59, 2.71, 36.32], [2.59, 0.43, 34.66], [0.68, 1.6, 31.67], [2.55, 2.82, 30.05], [2.62, 0.58, 28.42], [2.59, 18.63, 37.99], [4.49, 19.8, 36.32], [4.49, 17.52, 34.66], [2.6, 18.68, 31.6], [4.53, 19.83, 29.98], [4.51, 17.65, 28.25]], "relaxed_positions_A": [[4.02, 5.11, 6.97], [6.89, 0.66, 6.81], [4.86, 2.61, 7.01], [6.08, 6.34, 8.07], [6.07, 8.96, 7.92], [0.96, 7.55, 7.95], [3.69, 7.57, 8.09], [5.27, 7.68, 8.52], [5.23, 2.58, 8.59], [1.15, 0.05, 8.27], [1.86, 5.06, 8.23], [6.86, 2.46, 8.77], [1.88, 2.54, 8.86], [4.63, 3.93, 9.32], [4.53, 1.31, 9.35], [5.25, 7.79, 10.16], [6.91, 20.51, 10.43], [6.91, 5.06, 10.36], [3.13, 9.6, 10.21], [3.14, 5.84, 10.43], [0.89, 7.67, 10.6], [1.75, 1.25, 11.55], [1.76, 3.87, 11.55], [4.35, 2.55, 11.78], [7.04, 2.58, 11.96], [1.04, 2.56, 12.24], [1.04, 7.69, 12.24], [4.85, 5.13, 12.24], [4.85, 0.0, 12.24], [2.66, 7.69, 12.55], [5.32, 7.69, 12.76], [0.32, 9.01, 12.91], [0.32, 6.38, 12.91], [1.2, 2.56, 13.88], [2.77, 5.13, 14.14], [2.77, 0.0, 14.14], [6.58, 4.43, 14.14], [6.58, 0.7, 14.14], [4.34, 2.56, 14.4], [5.23, 6.38, 15.37], [5.23, 9.01, 15.37], [0.22, 7.69, 15.52], [2.89, 7.69, 15.72], [4.5, 7.69, 16.03], [4.5, 2.56, 16.03], [0.7, 0.0, 16.03], [0.7, 5.13, 16.03], [6.11, 2.56, 16.34], [1.17, 2.56, 16.55], [3.77, 3.88, 16.7], [3.77, 1.25, 16.7], [4.66, 7.69, 17.67], [6.23, 0.0, 17.93], [6.23, 5.13, 17.93], [2.42, 9.56, 17.93], [2.42, 5.83, 17.93], [0.19, 7.69, 18.19], [1.07, 1.25, 19.16], [1.07, 3.88, 19.16], [3.68, 2.56, 19.3], [6.34, 2.56, 19.51], [0.34, 2.56, 19.83], [0.37, 7.7, 19.84], [4.17, 5.11, 19.73], [4.22, 0.02, 19.74], [1.99, 7.7, 20.09], [4.68, 7.7, 20.27], [7.26, 9.01, 20.52], [7.26, 6.39, 20.52], [0.49, 2.58, 21.48], [2.02, 5.18, 21.78], [2.05, 0.02, 21.65], [5.86, 4.4, 21.64], [5.86, 0.67, 21.88], [3.72, 2.5, 21.87], [4.35, 6.32, 22.67], [4.42, 8.94, 22.61], [7.12, 7.74, 23.29], [2.14, 7.76, 23.3], [3.77, 7.67, 23.4], [3.7, 2.57, 23.52], [0.21, 20.44, 23.7], [7.2, 5.18, 23.75], [5.29, 2.7, 23.93], [0.42, 2.67, 24.25], [2.88, 3.9, 24.0], [2.9, 1.27, 24.06], [4.25, 7.68, 24.95], [4.92, 5.16, 25.1], [2.27, 9.55, 25.3], [4.02, 15.37, 6.97], [6.89, 10.91, 6.81], [4.86, 12.87, 7.01], [6.08, 16.6, 8.07], [6.07, 19.21, 7.92], [0.96, 17.81, 7.95], [3.69, 17.83, 8.09], [5.27, 17.94, 8.52], [5.23, 12.84, 8.59], [1.15, 10.31, 8.27], [1.86, 15.31, 8.23], [6.86, 12.72, 8.77], [1.88, 12.8, 8.86], [4.63, 14.18, 9.32], [4.53, 11.57, 9.35], [5.25, 18.05, 10.16], [6.91, 10.25, 10.43], [6.91, 15.31, 10.36], [3.13, 19.86, 10.21], [3.14, 16.09, 10.43], [0.89, 17.93, 10.6], [1.75, 11.51, 11.55], [1.76, 14.12, 11.55], [4.35, 12.81, 11.78], [7.04, 12.83, 11.96], [1.04, 12.82, 12.24], [1.04, 17.95, 12.24], [4.85, 15.38, 12.24], [4.85, 10.26, 12.24], [2.66, 17.95, 12.55], [5.32, 17.95, 12.76], [0.32, 19.26, 12.91], [0.32, 16.63, 12.91], [1.2, 12.82, 13.88], [2.77, 15.38, 14.14], [2.77, 10.26, 14.14], [6.58, 14.68, 14.14], [6.58, 10.96, 14.14], [4.34, 12.82, 14.4], [5.23, 16.63, 15.37], [5.23, 19.26, 15.37], [0.22, 17.95, 15.52], [2.89, 17.95, 15.72], [4.5, 17.95, 16.03], [4.5, 12.82, 16.03], [0.7, 10.26, 16.03], [0.7, 15.38, 16.03], [6.11, 12.82, 16.34], [1.17, 12.82, 16.55], [3.77, 14.13, 16.7], [3.77, 11.51, 16.7], [4.66, 17.95, 17.67], [6.23, 10.26, 17.93], [6.23, 15.38, 17.93], [2.42, 19.81, 17.93], [2.42, 16.08, 17.93], [0.19, 17.95, 18.19], [1.07, 11.51, 19.16], [1.07, 14.13, 19.16], [3.68, 12.82, 19.3], [6.34, 12.82, 19.51], [0.34, 12.82, 19.83], [0.37, 17.96, 19.83], [4.17, 15.37, 19.74], [4.22, 10.28, 19.74], [1.99, 17.96, 20.07], [4.68, 17.95, 20.26], [7.26, 19.27, 20.51], [7.27, 16.65, 20.52], [0.49, 12.84, 21.48], [2.02, 15.42, 21.75], [2.05, 10.27, 21.66], [5.86, 14.65, 21.65], [5.87, 10.93, 21.87], [3.72, 12.77, 21.86], [4.35, 16.56, 22.67], [4.4, 19.19, 22.61], [7.09, 17.96, 23.26], [2.11, 17.99, 23.23], [3.74, 17.91, 23.38], [3.7, 12.84, 23.5], [0.23, 10.2, 23.72], [7.16, 15.43, 23.79], [5.27, 12.97, 23.93], [0.4, 12.93, 24.27], [2.86, 14.16, 23.98], [2.9, 11.53, 24.05], [4.16, 17.91, 24.94], [4.86, 15.4, 25.14], [2.15, 19.76, 25.25], [4.49, 15.23, 38.14], [6.39, 16.4, 36.48], [6.39, 14.12, 34.82], [4.5, 15.28, 31.56], [6.4, 16.47, 29.92], [6.42, 14.17, 28.24], [6.4, 11.81, 38.14], [0.69, 12.98, 36.48], [0.69, 10.7, 34.82], [6.39, 11.87, 31.54], [0.71, 13.06, 29.93], [0.65, 10.78, 28.25], [0.69, 15.23, 38.14], [2.59, 16.4, 36.48], [2.59, 14.12, 34.82], [0.7, 15.3, 31.57], [2.61, 16.46, 29.92], [2.59, 14.18, 28.22], [2.59, 11.81, 38.14], [4.49, 12.98, 36.48], [4.49, 10.7, 34.82], [2.59, 11.87, 31.55], [4.49, 13.03, 29.9], [4.49, 10.75, 28.21], [4.49, 8.39, 38.14], [6.39, 9.56, 36.48], [6.39, 7.29, 34.82], [4.48, 8.47, 31.57], [6.36, 9.6, 29.91], [6.39, 7.31, 28.23], [6.4, 4.98, 38.14], [0.69, 6.15, 36.48], [0.69, 3.87, 34.82], [6.38, 5.06, 31.62], [0.66, 6.2, 29.96], [0.68, 3.89, 28.31], [0.69, 8.39, 38.14], [2.59, 9.56, 36.48], [2.59, 7.29, 34.82], [0.68, 8.48, 31.56], [2.59, 9.61, 29.9], [2.58, 7.28, 28.26], [2.59, 4.98, 38.14], [4.49, 6.15, 36.48], [4.49, 3.87, 34.82], [2.58, 5.09, 31.64], [4.49, 6.21, 29.95], [4.48, 3.86, 28.38], [4.49, 1.56, 38.14], [6.39, 2.73, 36.48], [6.39, 0.45, 34.82], [4.5, 1.61, 31.66], [6.41, 2.76, 30.03], [6.41, 0.51, 28.3], [6.4, 18.65, 38.14], [0.69, 19.82, 36.48], [0.69, 17.54, 34.82], [6.41, 18.68, 31.63], [0.68, 19.87, 29.99], [0.7, 17.62, 28.24], [0.69, 1.56, 38.14], [2.59, 2.73, 36.48], [2.59, 0.45, 34.82], [0.68, 1.6, 31.67], [2.57, 2.82, 30.08], [2.61, 0.58, 28.42], [2.59, 18.65, 38.14], [4.49, 19.82, 36.48], [4.49, 17.54, 34.82], [2.6, 18.68, 31.61], [4.53, 19.86, 30.0], [4.5, 17.64, 28.28]], "largest_force_eV_per_A": 0.074}, "notes_on_the_results": {"warnings": ["Ba₃SiO₅'s bare levels, and so the dipole, are those of its partly filled plane, and may be far from a real surface's. So may the line-up, where the crystals hardly bond.", "The Fermi level has reached r²SCAN's own valence band, whose carriers hold it back, so the barriers are less sure. The edges are read just behind the relaxed atoms."]}, "run_times": ["structure search with the learned potential PET-MAD and D3 (252 atoms): 614 s on 16 vCPUs (AMD EPYC).", "r²SCAN+rVV10 potentials and edges of a bulk crystal in our DFT code (18 atoms): 9 s on 16 vCPUs (AMD EPYC).", "HSE06 band edges of a bulk crystal in our DFT code (18 atoms): 22 s on 16 vCPUs (Intel Xeon).", "r²SCAN+rVV10 relaxation of a slab in our DFT code, 3 runs (72 to 252 atoms): 103 to 2,446 s each on 16 vCPUs (AMD EPYC).", "r²SCAN+rVV10 single point of a slab in our DFT code (252 atoms): 592 s on 60 vCPUs (Intel Xeon).", "r²SCAN+rVV10 single point of a slab in our DFT code, 2 runs (72 to 180 atoms): 83 to 274 s each on 16 vCPUs (AMD EPYC, Intel Xeon)."]}